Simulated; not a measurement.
{"subject": "Diffusion of the Ni interstitial along the Σ3 (112)[1-10] symmetric tilt boundary of NiAl (CsCl type)", "series": ["Interstitials diffusing along the Σ3 (112)[1-10] symmetric tilt boundary of NiAl (CsCl type), in which the moving element changes", "Diffusion of the Ni interstitial along grain boundaries of NiAl (CsCl type), in which the boundary changes"], "method": "Plane-wave PAW r²SCAN, at a cutoff of 480 eV, with no spin–orbit coupling, zero-point energy, tunnelling or entropy. The periodic cell has 176 sites and one defect, 9.5 Å from its images. Its size is fixed, as are the atoms at its second boundary, 13.0 Å away. The perfect crystal's cell has 128 sites, and meshes that are about as dense. A learned potential proposed the defect's forms and the hops between them, some of several atoms at once, within about 4.5 Å of the boundary. An optimiser of ours then relaxed on r²SCAN's forces the forms that might be lowest, and the forms and saddles of the lowest routes, aiming at 0.03 eV/Å, on 5 k-points and with a Gaussian smearing of 0.25 eV. Those runs had no spin. Each relaxed hop was traced from end to end, in steps that move no atom by more than about 1 Å, so a short one may have no points but its ends and its top. No frequencies were calculated. Each energy is a single point on 29 k-points, with a search for lower electronic states, extrapolated from a smearing of 0.15 eV. There the program solves a few k-points and interpolates to the rest, and the search's trials take a coarser mesh. The other methods are such single points on r²SCAN's deciding structures, on 29 k-points, scaled to their own volume of NiAl: PBEsol (360 eV, lengths × 0.9993) and RPBE (360 eV, lengths × 1.0186). Lengths, charges and moments are r²SCAN's. A route is a chain of hops that carries the defect on without end, at least partly along the named direction, and its migration barrier is its highest point over that defect's lowest form. Forms with Ni on the other element's site, beside an extra atom of that, were sought too, and a barrier counts from one if it's lowest. Hops to them weren't sought systematically, though any that turned up count, and that atom wasn't followed away. The clean boundary has the crystal's composition, and a strongly bound defect may mean that a real one doesn't. Each migration barrier counts from the lowest state in its own cell, so where the boundary binds the mover it can have a higher one than the crystal and still carry more.", "known_errors": "In random cases without a gap, a second search, twice as hard and on another potential, changed the easiest direction's value by 0.03 eV on average (2% of the mean value), and by over 0.1 eV in 4 of 32, and the other direction's by 0.02 eV on average (1% of the mean value), and by over 0.1 eV in 3 of 32. In tests, mostly of metals' grain boundaries, a new search in a cell of about twice the area changed the easiest direction's value by 0.15 eV on average (8% of the mean value), and by over 0.1 eV in 7 of 12, and the other direction's by 0.13 eV on average (6% of the mean value), and by over 0.1 eV in 3 of 11. One ordered boundary or interface at 0 K isn't a real one, which is more disordered and has many routes.", "lab_check": "Too few measurements could be compared to pass or fail our migration barriers in conducting compounds. The mean error of r²SCAN was 1.56 eV for 3 loosely measured activation energies of guests in films of TiN (205% of their size, with all of ours too high). Such measurements disagree widely, and a film may have open gaps between its grains.", "clean_boundary": {"method": "r²SCAN", "crystal": "CsCl type", "sigma": 3, "disorientation_deg": 60.0, "energy_J_m2": 0.427, "excess_volume_A": 0.12, "roomiest_hole_radius_A": 1.81, "roomiest_hole_radius_in_the_bulk_A": 1.6, "repeat_in_coincidence_cells": 1, "found_by": "A search of 1,011 trials on interatomic potentials, ranked by the learned PET-MAD, varied the grains' slide, the boundary's number of atoms and its repeat, at the crystal's composition. r²SCAN relaxed the lowest candidates, and this is the lowest of those that ended soundly, or the simplest that ties with it."}, "in_the_perfect_crystal": [{"defect": "the Ni interstitial", "searched": {"PET-MAD": {"starts": 82, "forms": 2, "paths": 184}, "r²SCAN": {"forms": 2, "paths": 2, "further_tops_looked_at": 9}}, "forms": [{"form": "A", "atoms_between_sites": ["Ni", "Ni"], "Ni_atom_farthest_off_a_site": {"neighbours_A": {"Ni": [2.08, 2.38, 2.39], "Al": [2.13, 2.13, 2.6, 2.6, 2.61, 2.61]}, "next_atom_beyond_those_A": 2.91, "Voronoi_volume_A3": 10.3, "from_the_nearest_Ni_site_A": 1.04, "Bader_charge_e": -1.79}, "host_atoms_well_off_their_sites": 2, "over_the_lowest_form_eV": {"r²SCAN": 0.0}}, {"form": "B", "atoms_between_sites": ["Al", "Ni"], "Ni_atom_farthest_off_a_site": {"neighbours_A": {"Al": [2.05, 2.27, 2.27], "Ni": [2.14, 2.15]}, "next_atom_beyond_those_A": 2.66, "Voronoi_volume_A3": 10.3, "from_the_nearest_Ni_site_A": 1.6}, "host_atoms_well_off_their_sites": 1, "over_the_lowest_form_eV": {"r²SCAN": 0.22}}], "main_hops": [{"hop": 1, "between_forms": ["A", "B"], "atoms_that_move_A": [["Ni", 0.89]], "Ni_at_the_top": {"neighbours_A": {"Al": [2.05, 2.27, 2.27], "Ni": [2.14, 2.15]}, "next_atom_beyond_those_A": 2.66, "Voronoi_volume_A3": 10.3}, "top": "Its higher end, as no barrier was found between the two.", "top_over_its_two_ends_eV": {"r²SCAN": [0.22, 0.0]}, "top_over_the_lowest_form_eV": {"r²SCAN": 0.22}}], "lowest_route_in_any_direction": {"hops_in_a_repeat": 4, "repeat_A": 5.73, "highest_hop": 1, "migration_barrier_eV": {"r²SCAN": 0.22, "PBEsol": 0.2, "RPBE": 0.18}}}], "at_the_boundary": [{"defect": "the Ni interstitial", "searched": {"PET-MAD": {"starts": 206, "forms": 22, "paths": 443}, "r²SCAN": {"forms": 7, "paths": 3, "further_tops_looked_at": 11}}, "forms": [{"form": "A", "atoms_between_sites": ["Ni", "Ni"], "Ni_atom_farthest_off_a_site": {"height_A": 0.01, "neighbours_A": {"Ni": [2.09, 2.3, 2.3], "Al": [2.19, 2.19, 2.52, 2.63, 2.64]}, "next_atom_beyond_those_A": 2.79, "Voronoi_volume_A3": 10.5, "from_the_nearest_Ni_site_A": 1.06}, "host_atoms_well_off_their_sites": 2, "over_the_lowest_form_eV": {"r²SCAN": 0.0}}, {"form": "B", "atoms_between_sites": ["Ni"], "Ni_atom_farthest_off_a_site": {"height_A": 0.0, "neighbours_A": {"Ni": [2.12, 2.12, 2.25, 2.61], "Al": [2.22, 2.22, 2.42]}, "next_atom_beyond_those_A": 2.83, "Voronoi_volume_A3": 10.2, "from_the_nearest_Ni_site_A": 1.59}, "host_atoms_well_off_their_sites": 1, "over_the_lowest_form_eV": {"r²SCAN": 0.1}}, {"form": "C", "atoms_between_sites": ["Ni"], "Ni_atom_farthest_off_a_site": {"height_A": 0.01, "neighbours_A": {"Ni": [2.12, 2.12, 2.29, 2.55], "Al": [2.22, 2.22, 2.44]}, "next_atom_beyond_those_A": 2.74, "Voronoi_volume_A3": 10.3, "from_the_nearest_Ni_site_A": 1.56}, "host_atoms_well_off_their_sites": 1, "over_the_lowest_form_eV": {"r²SCAN": 0.1}}, {"form": "D", "atoms_between_sites": ["Ni"], "Ni_atom_farthest_off_a_site": {"height_A": 0.01, "neighbours_A": {"Al": [2.09, 2.18, 2.18], "Ni": [2.16, 2.17]}, "next_atom_beyond_those_A": 2.6, "Voronoi_volume_A3": 10.1, "from_the_nearest_Ni_site_A": 1.81}, "host_atoms_well_off_their_sites": 1, "over_the_lowest_form_eV": {"r²SCAN": 0.45}}, {"form": "E", "atoms_between_sites": ["Al", "Ni"], "Ni_atom_farthest_off_a_site": {"height_A": 1.35, "neighbours_A": {"Al": [2.08, 2.31, 2.42], "Ni": [2.18, 2.19, 2.55, 2.66]}, "next_atom_beyond_those_A": 2.7, "Voronoi_volume_A3": 10.8, "from_the_nearest_Ni_site_A": 1.74}, "host_atoms_well_off_their_sites": 2, "over_the_lowest_form_eV": {"r²SCAN": 0.91}}, {"form": "F", "atoms_between_sites": ["Ni", "Ni"], "Ni_atom_farthest_off_a_site": {"height_A": 1.21, "neighbours_A": {"Ni": [2.07, 2.34, 2.36, 2.62], "Al": [2.15, 2.17, 2.58, 2.6, 2.64]}, "next_atom_beyond_those_A": 2.91, "Voronoi_volume_A3": 10.4, "from_the_nearest_Ni_site_A": 1.04}, "host_atoms_well_off_their_sites": 2, "over_the_lowest_form_eV": {"r²SCAN": 0.97}}, {"form": "G", "atoms_between_sites": ["Ni", "Ni"], "Ni_atom_farthest_off_a_site": {"height_A": 1.33, "neighbours_A": {"Ni": [2.09, 2.35, 2.38], "Al": [2.12, 2.17, 2.55, 2.56]}, "next_atom_beyond_those_A": 2.71, "Voronoi_volume_A3": 10.5, "from_the_nearest_Ni_site_A": 1.14}, "host_atoms_well_off_their_sites": 2, "over_the_lowest_form_eV": {"r²SCAN": 1.04}}], "main_hops": [{"hop": 1, "between_forms": ["A", "C"], "atoms_that_move_A": [["Ni", 1.34], ["Ni", 0.96]], "Ni_at_the_top": {"height_A": 0.01, "neighbours_A": {"Ni": [2.12, 2.12, 2.29, 2.55], "Al": [2.22, 2.22, 2.44]}, "next_atom_beyond_those_A": 2.74, "Voronoi_volume_A3": 10.3}, "top": "Its higher end, as no barrier was found between the two.", "top_over_its_two_ends_eV": {"r²SCAN": [0.1, 0.0]}, "top_over_the_lowest_form_eV": {"r²SCAN": 0.1}}, {"hop": 2, "between_forms": ["A", "D"], "atoms_that_move_A": [["Ni", 2.13], ["Ni", 1.8], ["Ni", 1.08]], "Ni_at_the_top": {"height_A": 0.92, "neighbours_A": {"Al": [2.07, 2.27], "Ni": [2.1, 2.26]}, "next_atom_beyond_those_A": 2.51, "Voronoi_volume_A3": 10.8}, "top_over_its_two_ends_eV": {"r²SCAN": [0.87, 0.42]}, "top_over_the_lowest_form_eV": {"r²SCAN": 0.87}}, {"hop": 3, "between_forms": ["A", "D"], "atoms_that_move_A": [["Ni", 2.9], ["Ni", 1.01]], "Ni_at_the_top": {"height_A": 0.01, "neighbours_A": {"Al": [2.08, 2.08, 2.13], "Ni": [2.21]}, "next_atom_beyond_those_A": 2.51, "Voronoi_volume_A3": 10.6}, "top_over_its_two_ends_eV": {"r²SCAN": [0.98, 0.53]}, "top_over_the_lowest_form_eV": {"r²SCAN": 0.98}}], "lowest_route_along_[1-10]": {"hops_in_a_repeat": 2, "repeat_A": {"[1-10]": 4.05, "[11-1]": 0.0}, "highest_hop": 1, "migration_barrier_eV": {"r²SCAN": 0.1, "PBEsol": 0.05, "RPBE": 0.07}}, "lowest_route_along_[11-1]": {"hops_in_a_repeat": 2, "repeat_A": {"[1-10]": 0.0, "[11-1]": 4.96}, "highest_hop": 3, "migration_barrier_eV": {"r²SCAN": 0.98, "PBEsol": 0.96, "RPBE": 0.82}}}], "result": {"in the perfect crystal": {"migration_barrier_eV": {"r²SCAN": 0.22, "PBEsol": 0.2, "RPBE": 0.18}}, "along [1-10]": {"migration_barrier_eV": {"r²SCAN": 0.1, "PBEsol": 0.05, "RPBE": 0.07}}, "along [11-1]": {"migration_barrier_eV": {"r²SCAN": 0.98, "PBEsol": 0.96, "RPBE": 0.82}}, "segregation_energy_eV_negative_if_bound": {"r²SCAN": -1.19, "PBEsol": -1.17, "RPBE": -1.06}, "easiest_top_over_the_lowest_state_in_the_perfect_crystal_eV": {"r²SCAN": -1.1, "PBEsol": -1.12, "RPBE": -0.99}, "easiest_direction_less_the_perfect_crystal_eV": {"r²SCAN": -0.12, "PBEsol": -0.15, "RPBE": -0.11}, "agreement": "The methods agree on the sign. In r²SCAN, PBEsol and RPBE the migration barrier is lower along the boundary. They span 0.04 eV, or 27% of the largest.", "with_the_segregation_energy_counted": {"about": "That difference plus the segregation energy is the change in the activation energy of the flux that this defect carries, while it's dilute and in equilibrium with the perfect crystal. A strongly bound one soon fills its sites, and then gains less. Another defect may carry more.", "easiest_direction_less_the_perfect_crystal_eV": {"r²SCAN": -1.32, "PBEsol": -1.32, "RPBE": -1.17}, "agreement": "The methods agree on the sign. In r²SCAN, PBEsol and RPBE that flux has a lower activation energy along the boundary. They span 0.15 eV, or 11% of the largest."}, "log10_rates": {"about": "The common logarithm of (kT/h) exp(−E/kT), per second, with that migration barrier as E. The prefactor is assumed, and entropies and correlation are left out, so it may be off by a few powers of ten. It's for a defect that is already there.", "at_100_C": {"easiest direction": {"r²SCAN": 11.5, "PBEsol": 12.2, "RPBE": 11.9, "spread": 0.7}, "perfect crystal": {"r²SCAN": 9.9, "PBEsol": 10.2, "RPBE": 10.5, "spread": 0.6}}, "at_400_C": {"easiest direction": {"r²SCAN": 12.4, "PBEsol": 12.8, "RPBE": 12.6, "spread": 0.4}, "perfect crystal": {"r²SCAN": 11.5, "PBEsol": 11.6, "RPBE": 11.8, "spread": 0.3}}}}, "structures": {"of": "the Ni interstitial, at the boundary, relaxed in r²SCAN", "cell_A": [[8.0999, 4.9602, 0.0], [-8.0999, 4.9602, 0.0], [0.0, 0.0, 25.9508]], "boundary_at_z_A": 12.98, "symbols": "Al Al Al Al Al Al Al Al Al Al Al Al Ni Ni Ni Ni Ni Ni Ni Ni Ni Ni Ni Ni Al Al Al Al Al Al Al Al Al Al Al Al Al Al Al Al Al Al Al Al Al Al Al Al Al Al Al Al Al Al Al Al Al Al Al Al Al Al Al Al Al Al Al Al Al Al Al Al Al Al Al Al Al Al Al Al Al Al Al Al Al Al Al Al Al Al Al Al Al Al Al Al Al Al Al Al Ni Ni Ni Ni Ni Ni Ni Ni Ni Ni Ni Ni Ni Ni Ni Ni Ni Ni Ni Ni Ni Ni Ni Ni Ni Ni Ni Ni Ni Ni Ni Ni Ni Ni Ni Ni Ni Ni Ni Ni Ni Ni Ni Ni Ni Ni Ni Ni Ni Ni Ni Ni Ni Ni Ni Ni Ni Ni Ni Ni Ni Ni Ni Ni Ni Ni Ni Ni Ni Ni Ni Ni Ni Ni Ni Ni Ni", "lowest_form_A": [[-1.01, 5.8, 0.0], [-3.04, 7.44, 1.31], [-3.04, 7.44, 24.64], [3.04, 0.83, 0.0], [1.01, 2.48, 1.31], [1.01, 2.48, 24.64], [3.04, 5.8, 0.0], [1.01, 7.44, 1.31], [1.01, 7.44, 24.64], [7.09, 5.8, 0.0], [5.06, 7.44, 1.31], [5.06, 7.44, 24.64], [-1.01, 8.28, 0.0], [-3.04, 9.89, 1.26], [-3.04, 9.89, 24.69], [3.04, 3.32, 0.0], [1.01, 4.93, 1.26], [1.01, 4.93, 24.69], [3.04, 8.28, 0.0], [1.01, 9.89, 1.26], [1.01, 9.89, 24.69], [7.09, 8.28, 0.0], [5.06, 9.89, 1.26], [5.06, 9.89, 24.69], [-1.01, 9.1, 2.38], [-3.04, 5.8, 3.55], [-1.01, 7.46, 4.71], [-3.04, 9.12, 5.89], [-1.01, 5.8, 7.03], [-3.04, 7.47, 8.24], [-1.02, 9.13, 9.37], [-3.04, 5.8, 10.63], [-0.83, 7.58, 11.54], [-3.04, 8.99, 12.98], [-0.84, 7.58, 14.4], [-3.04, 5.8, 15.32], [-1.02, 9.13, 16.58], [-3.04, 7.47, 17.71], [-1.02, 5.81, 18.92], [-3.04, 9.12, 20.06], [-1.01, 7.46, 21.24], [-3.04, 5.8, 22.4], [-1.01, 9.1, 23.58], [3.04, 4.14, 2.38], [1.01, 0.83, 3.55], [3.04, 2.5, 4.71], [1.01, 4.16, 5.88], [3.04, 0.84, 7.03], [1.01, 2.5, 8.21], [3.05, 4.17, 9.37], [0.98, 0.86, 10.54], [2.86, 2.62, 11.55], [0.99, 4.13, 12.98], [2.85, 2.62, 14.41], [0.97, 0.85, 15.41], [3.05, 4.17, 16.58], [1.0, 2.5, 17.74], [3.04, 0.84, 18.92], [1.01, 4.16, 20.07], [3.04, 2.5, 21.24], [1.01, 0.83, 22.4], [3.04, 4.14, 23.58], [3.04, 9.1, 2.37], [1.01, 5.79, 3.55], [3.04, 7.46, 4.7], [1.01, 9.12, 5.88], [3.04, 5.8, 7.04], [1.02, 7.46, 8.2], [3.07, 9.11, 9.34], [1.05, 5.82, 10.54], [3.04, 7.44, 11.66], [1.03, 9.09, 12.97], [3.04, 7.44, 14.29], [1.05, 5.81, 15.41], [3.06, 9.11, 16.61], [1.02, 7.46, 17.74], [3.03, 5.8, 18.92], [1.01, 9.12, 20.07], [3.04, 7.45, 21.25], [1.01, 5.79, 22.4], [3.04, 9.1, 23.58], [7.09, 9.1, 2.37], [5.06, 5.79, 3.55], [7.09, 7.46, 4.7], [5.06, 9.13, 5.89], [7.09, 5.8, 7.04], [5.06, 7.47, 8.21], [7.06, 9.11, 9.34], [5.06, 5.78, 10.58], [7.08, 7.44, 11.66], [5.06, 9.06, 12.98], [7.08, 7.44, 14.29], [5.06, 5.77, 15.37], [7.06, 9.12, 16.61], [5.06, 7.47, 17.74], [7.09, 5.8, 18.92], [5.06, 9.12, 20.06], [7.09, 7.46, 21.25], [5.06, 5.79, 22.4], [7.09, 9.1, 23.58], [-1.01, 6.61, 2.35], [-3.04, 8.29, 3.57], [-1.01, 4.98, 4.71], [-3.04, 6.65, 5.87], [-1.02, 8.28, 7.06], [-3.04, 9.96, 8.19], [-1.0, 6.62, 9.35], [-3.03, 8.24, 10.65], [-0.9, 4.9, 11.6], [-0.91, 4.9, 14.34], [-3.04, 8.24, 15.3], [-1.01, 6.62, 16.6], [-3.04, 9.96, 17.76], [-1.02, 8.28, 18.89], [-3.04, 6.65, 20.08], [-1.01, 4.98, 21.24], [-3.04, 8.29, 22.38], [-1.01, 6.61, 23.6], [3.04, 1.65, 2.35], [1.01, 3.33, 3.57], [3.04, 0.02, 4.71], [1.01, 1.68, 5.86], [3.04, 3.32, 7.06], [1.01, 4.98, 8.2], [3.03, 1.66, 9.35], [0.93, 3.37, 10.53], [2.93, -0.06, 11.61], [1.03, 1.63, 12.97], [2.93, -0.06, 14.34], [0.92, 3.37, 15.42], [3.03, 1.66, 16.6], [1.0, 4.98, 17.75], [3.04, 3.32, 18.89], [1.01, 1.68, 20.09], [3.04, 0.02, 21.24], [1.01, 3.33, 22.38], [3.04, 1.65, 23.6], [3.04, 6.61, 2.34], [1.01, 8.29, 3.57], [3.04, 4.98, 4.72], [1.01, 6.64, 5.86], [3.04, 8.27, 7.05], [1.02, 9.94, 8.2], [3.06, 6.61, 9.36], [1.1, 8.33, 10.52], [3.05, 5.03, 11.72], [0.99, 6.59, 12.97], [3.04, 5.03, 14.23], [1.09, 8.33, 15.42], [3.06, 6.61, 16.59], [1.02, 9.94, 17.75], [3.04, 8.27, 18.9], [1.01, 6.64, 20.09], [3.04, 4.98, 21.24], [1.01, 8.29, 22.38], [3.04, 6.61, 23.61], [7.09, 6.61, 2.34], [5.06, 8.29, 3.57], [7.09, 4.98, 4.72], [5.06, 6.65, 5.86], [7.08, 8.27, 7.04], [5.06, 9.95, 8.21], [7.06, 6.61, 9.36], [5.06, 8.28, 10.6], [7.08, 5.03, 11.72], [5.06, 6.59, 12.97], [7.08, 5.03, 14.23], [5.06, 8.28, 15.35], [7.06, 6.62, 16.59], [5.06, 9.95, 17.74], [7.08, 8.27, 18.9], [5.06, 6.65, 20.09], [7.08, 4.98, 21.23], [5.06, 8.29, 22.38], [7.09, 6.61, 23.61], [-4.08, 6.4, 12.98], [-1.99, 6.4, 12.97]], "top_of_the_easiest_route_A": [[-1.01, 5.8, 0.0], [-3.04, 7.44, 1.31], [-3.04, 7.44, 24.64], [3.04, 0.83, 0.0], [1.01, 2.48, 1.31], [1.01, 2.48, 24.64], [3.04, 5.8, 0.0], [1.01, 7.44, 1.31], [1.01, 7.44, 24.64], [7.09, 5.8, 0.0], [5.06, 7.44, 1.31], [5.06, 7.44, 24.64], [-1.01, 8.28, 0.0], [-3.04, 9.89, 1.26], [-3.04, 9.89, 24.69], [3.04, 3.32, 0.0], [1.01, 4.93, 1.26], [1.01, 4.93, 24.69], [3.04, 8.28, 0.0], [1.01, 9.89, 1.26], [1.01, 9.89, 24.69], [7.09, 8.28, 0.0], [5.06, 9.89, 1.26], [5.06, 9.89, 24.69], [-1.01, 9.09, 2.37], [-3.04, 5.8, 3.55], [-1.01, 7.45, 4.71], [-3.04, 9.12, 5.89], [-1.01, 5.79, 7.0], [-3.04, 7.48, 8.23], [-1.01, 9.11, 9.38], [-3.07, 5.87, 10.57], [-1.05, 7.6, 11.59], [-3.05, 9.16, 12.98], [-1.05, 7.6, 14.36], [-3.07, 5.87, 15.38], [-1.01, 9.11, 16.57], [-3.04, 7.48, 17.72], [-1.01, 5.79, 18.94], [-3.04, 9.12, 20.06], [-1.01, 7.45, 21.24], [-3.04, 5.8, 22.4], [-1.01, 9.09, 23.58], [3.04, 4.14, 2.38], [1.01, 0.83, 3.54], [3.04, 2.51, 4.71], [1.02, 4.17, 5.88], [3.02, 0.87, 7.04], [1.01, 2.5, 8.19], [3.02, 4.21, 9.4], [1.02, 0.87, 10.57], [3.0, 2.57, 11.66], [1.0, 4.19, 12.98], [3.0, 2.57, 14.29], [1.02, 0.87, 15.38], [3.02, 4.21, 16.55], [1.01, 2.5, 17.76], [3.02, 0.87, 18.91], [1.02, 4.17, 20.07], [3.04, 2.51, 21.24], [1.01, 0.83, 22.41], [3.04, 4.14, 23.57], [3.03, 9.1, 2.38], [1.02, 5.8, 3.55], [3.04, 7.47, 4.71], [1.01, 9.12, 5.89], [3.05, 5.83, 7.05], [1.01, 7.48, 8.25], [3.04, 9.17, 9.39], [0.99, 5.86, 10.63], [3.14, 7.56, 11.65], [1.02, 9.16, 12.97], [3.14, 7.56, 14.3], [0.99, 5.86, 15.32], [3.04, 9.17, 16.55], [1.01, 7.48, 17.7], [3.05, 5.83, 18.9], [1.01, 9.12, 20.06], [3.04, 7.47, 21.24], [1.02, 5.8, 22.4], [3.03, 9.1, 23.57], [7.09, 9.1, 2.37], [5.06, 5.79, 3.54], [7.09, 7.44, 4.65], [5.05, 9.12, 5.88], [7.09, 5.78, 7.02], [5.06, 7.45, 8.18], [7.1, 9.03, 9.13], [5.07, 5.83, 10.56], [7.09, 7.43, 11.64], [5.18, 9.18, 12.97], [7.09, 7.42, 14.3], [5.07, 5.83, 15.38], [7.1, 9.03, 16.83], [5.06, 7.45, 17.77], [7.09, 5.78, 18.92], [5.05, 9.12, 20.07], [7.09, 7.44, 21.3], [5.06, 5.79, 22.41], [7.09, 9.1, 23.58], [-1.01, 6.6, 2.35], [-3.04, 8.29, 3.57], [-1.01, 4.96, 4.7], [-3.04, 6.65, 5.87], [-1.01, 8.26, 7.06], [-3.04, 9.94, 8.22], [-1.02, 6.59, 9.32], [-3.09, 8.36, 10.6], [-1.1, 4.77, 11.22], [-1.1, 4.76, 14.74], [-3.09, 8.35, 15.35], [-1.02, 6.58, 16.63], [-3.03, 9.94, 17.73], [-1.01, 8.26, 18.89], [-3.04, 6.65, 20.08], [-1.01, 4.96, 21.25], [-3.04, 8.29, 22.38], [-1.01, 6.6, 23.6], [3.04, 1.65, 2.35], [1.02, 3.34, 3.56], [3.03, 0.04, 4.72], [1.0, 1.69, 5.84], [3.04, 3.34, 7.08], [1.05, 5.01, 8.22], [3.01, 1.72, 9.38], [1.0, 3.36, 10.55], [3.05, 0.13, 11.72], [1.0, 1.71, 12.97], [3.05, 0.12, 14.22], [1.0, 3.36, 15.4], [3.01, 1.72, 16.57], [1.05, 5.02, 17.74], [3.04, 3.34, 18.87], [1.0, 1.69, 20.11], [3.03, 0.04, 21.23], [1.02, 3.34, 22.38], [3.04, 1.65, 23.6], [3.04, 6.61, 2.35], [1.01, 8.29, 3.57], [3.05, 5.0, 4.72], [1.02, 6.65, 5.88], [3.03, 8.3, 7.08], [1.01, 9.95, 8.22], [3.05, 6.68, 9.39], [1.05, 8.34, 10.63], [3.05, 5.08, 11.71], [1.37, 6.74, 12.97], [3.05, 5.08, 14.24], [1.06, 8.34, 15.32], [3.05, 6.68, 16.56], [1.01, 9.95, 17.73], [3.03, 8.3, 18.87], [1.02, 6.65, 20.07], [3.05, 5.0, 21.22], [1.01, 8.29, 22.38], [3.04, 6.61, 23.6], [7.09, 6.6, 2.33], [5.06, 8.3, 3.56], [7.09, 4.96, 4.71], [5.07, 6.64, 5.84], [7.08, 8.22, 6.94], [5.04, 9.96, 8.2], [7.09, 6.58, 9.34], [5.08, 8.3, 10.51], [7.1, 5.04, 11.7], [5.1, 6.66, 12.97], [7.1, 5.04, 14.25], [5.08, 8.3, 15.44], [7.09, 6.58, 16.6], [5.04, 9.96, 17.75], [7.08, 8.22, 19.02], [5.07, 6.64, 20.11], [7.09, 4.96, 21.24], [5.06, 8.3, 22.39], [7.09, 6.6, 23.62], [-3.17, 6.71, 12.97], [-0.75, 5.89, 12.98]]}, "run_times": ["search for forms and paths on the learned potential PET-MAD (177 atoms): 10,433 s on 16 vCPUs (AMD EPYC).", "r²SCAN relaxations of forms, paths and saddles in the DFT code, 19 runs (129 to 177 atoms): 164 to 5,484 s each on 8 vCPUs (AMD EPYC, Intel Xeon).", "search for forms and paths on the learned potential PET-MAD, 10 runs (129 to 177 atoms): 3 to 4,826 s each on 8 vCPUs (AMD EPYC, Intel Xeon).", "r²SCAN single point, with a search for lower electronic states, in the DFT code, 14 runs (128 to 177 atoms): 30 to 57 s each on one H200.", "PBEsol stresses of the perfect crystal, for its lattice, in the DFT code (2 atoms): 5 s on 16 vCPUs (AMD EPYC).", "PBEsol single point, with a search for lower electronic states, in the DFT code, 7 runs (128 to 177 atoms): 16 to 26 s each on one H200.", "RPBE stresses of the perfect crystal, for its lattice, in the DFT code (2 atoms): 7 s on 16 vCPUs (AMD EPYC).", "RPBE single point, with a search for lower electronic states, in the DFT code, 6 runs (129 to 177 atoms): 17 to 28 s each on one H200.", "r²SCAN single point, with a search for lower electronic states, in the DFT code (129 atoms): 33 s on one H100.", "RPBE single point, with a search for lower electronic states, in the DFT code (128 atoms): 18 s on one H100."]}